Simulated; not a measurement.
{"formula": "Sr2Mn2O4Te", "space_group": "Pnma", "property": "orbital make-up of the electronic states", "method": {"name": "r²SCAN, with Löwdin's projections of the states", "program": "our DFT code", "known_error": "In our tests on 61 crystals, our DFT code and VASP agreed within 0.05 eV on a centre and 1 point on a share nine times in ten, but another choice of orbitals often changes a share by 10 to 60% of itself, and typically moves a centre by 0.1 eV, or by 0.3 for an early metal's d and 0.7 for a metal's p."}, "notes": ["Our DFT code projects the states on free atoms' orbitals, made orthogonal by Löwdin's method, and our own script averages over energy, so counts and shares are approximate.", "A shell's centre is the mean energy of the middle 80% of its filled states, over all its element's atoms, and its marks are the means around their 10% and 90% points. Its count includes its share of the bonds, so a formally empty shell has one too.", "What a shell has below the lowest energy that is counted, as in the 2s bands of N, O and F, is left out, so its count can be short.", "Energies are from the valence-band top, and states are counted down to −12 eV, or −17 for Te 5s. A shell may have gaps between its marks, so its centre is a mean and needn't be a level. Weight in a distant band can pull a mark far out, and the centre too.", "The shares of the highest filled and the lowest empty state are means over any states that are degenerate with them. Those within 0.3 eV can differ, since a flatter band nearby can outweigh that state.", "The rest of the states lies in shells that aren't named, such as most elements' outer s, or in no orbital, as between the atoms. Most metals' empty p shells aren't projected on, so their neighbours' counts and shares take in part of that weight.", "The empty d shell of Sr is projected on for the shares, and not for the counts.", "The d shell of Sr is wide enough to take in part of the neighbours' states, so its weight in the filled states can be too high.", "These states are calculated without spin–orbit coupling, which would split Te 5p.", "The remaining notes are on the crystal's structure and ground state.", "r²SCAN can choose the wrong magnetic order, or give one to a crystal that really has none."], "caution": "The crystal's structure or ground state is in some doubt; see the notes after the results.", "structure": {"cell": {"a": 9.604, "b": 10.443, "c": 6.35}, "sites": [["Sr", "8d", 0.1271, 0.0431, 0.2373], ["Mn", "4c", 0.1256, 0.25, 0.7363], ["Mn", "4c", 0.3795, 0.25, 0.5427], ["O", "8d", 0.0249, 0.1296, 0.9008], ["O", "8d", 0.2327, 0.1279, 0.5795], ["Te", "4c", 0.3804, 0.25, 0.0832]], "relaxed_in": "r²SCAN", "starting_structure": "a guess, made by putting other elements into another crystal's structure, and relaxing or resizing it with learned potentials"}, "values": {"filled_shells": {"Mn 3d": {"electrons_per_atom": 5.1, "centre_eV": -3.45, "lower_mark_eV": -5.7, "upper_mark_eV": -1.4}, "O 2p": {"electrons_per_atom": 5.1, "centre_eV": -3.97, "lower_mark_eV": -5.7, "upper_mark_eV": -1.9}, "Te 5s": {"electrons_per_atom": 1.8, "centre_eV": -10.6, "lower_mark_eV": -10.6, "upper_mark_eV": -10.0}, "Te 5p": {"electrons_per_atom": 5.2, "centre_eV": -2.01, "lower_mark_eV": -4.0, "upper_mark_eV": -0.8}}, "shares_within_0.3_eV_of_the_valence_band_top_percent": {"Te 5p": 44, "Mn 3d": 35, "O 2p": 15, "Sr 4d": 3, "the rest": 3}, "shares_within_0.3_eV_of_the_conduction_band_bottom_percent": {"Mn 3d": 60, "O 2p": 24, "Sr 4d": 8, "Te 5p": 1, "the rest": 7}, "shares_of_the_highest_filled_state_percent": {"Te 5p": 45, "Mn 3d": 34, "O 2p": 16, "Sr 4d": 2, "the rest": 3}, "shares_of_the_lowest_empty_state_percent": {"Mn 3d": 61, "O 2p": 20, "Sr 4d": 11, "Te 5p": 1, "the rest": 7}}, "ground_state": {"method": "r²SCAN", "program": "our DFT code", "energy_above_hull_meV_per_atom": 0, "magnetic_order": "antiferromagnetic"}, "notes_on_the_results": {"notes": ["The remaining notes are on the crystal's structure and ground state.", "Without a U, the gap in r²SCAN of a compound with moments on an open d shell can be several times too narrow."]}, "run_times": {"this_property": ["Our DFT code, r²SCAN single point with density of states, 2 runs (36 atoms, 36 k-points, 324-point k-mesh for the density of states, spin-polarised): 9.5 to 10 min each on 16 vCPUs (AMD EPYC).", "Of these, the runs added for the analysis of the shells (methods run: r²SCAN) used 2.5 vCPU-hours.", "Of these, the runs added for the analysis of the band edges (methods run: r²SCAN) used 2.7 vCPU-hours.", "A calculation may also rest on runs that weren't added for it."]}}